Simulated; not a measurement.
{"material": "Fm-3m Cs₂PbCl₆(110) on P4/nmm LaOCl(001)", "family": "junctions of semiconductors and insulators", "design": {"substrate": "LaOCl", "film": "Cs2PbCl6", "fit": 1}, "method": "One abrupt interface between two stoichiometric slabs in vacuum, at 0 K, with the film strained to the substrate. Indices are on the axes of each space group's standard setting. Each crystal was relaxed beforehand in r²SCAN+rVV10 in VASP. The learned potential PET-MAD ranked its faces and endings, and with D3 chose the arrangement, and but for magnetic metals and some other magnets set the film's thinning and inner displacements and each slab's far face, which DFT holds as they are. r²SCAN+rVV10 in our DFT code (PAW, 480 eV, dipole correction) relaxed up to 6 Å on each side of the interface, and the same atoms of each slab alone, for up to three pairs of endings. The values are those of the pair with the highest work of separation less the cost of its two cuts, which is the potential's less what the bare slabs gain in DFT. Band edges are those of the unstrained bulk crystals in HSE06, plus any spin–orbit shift from r²SCAN in VASP, lined up by the atoms' potentials in each slab's middle, and followed to the interface along any field there.", "check_against_measurements": {"summary": "The valence offsets were compared with published measurements on 103 pairs, whatever face was measured, and the conduction offsets on 40, many of them derived from measured gaps. They were 0.91 and 0.93 eV off (root mean square). Half of the valence offsets were within 0.38 eV, but 19 missed by over 1 eV, and the worst by 3.9 eV. Sorted afterwards, those with a face that is said to be made neutral by a partly filled plane, or with a warning of a field, did no better than predicting no change, and those with a gap of over 6 eV were about 1.2 eV off. The work and the dipole are unchecked. About a fifth of the library was added after this comparison: most of its magnets, ordered alloys and semimetals, every crystal of over 24 atoms, and those with Pr, Nd or a noble gas.", "properties": {"valence offset": {"bar": "missed, with a mean error in a change of 0.92 eV, against a bar of 0.35 and 1.76 for predicting no change", "least_change_taken_as_resolved": "0.95 eV"}, "conduction offset": {"bar": "missed, with a mean error in a change of 0.70 eV, against a bar of 0.35 and 1.42 for predicting no change", "least_change_taken_as_resolved": "0.95 eV"}}}, "known_limit": "Our DFT code often warns that a k-mesh, which is shifted off Γ, lacks the crystal's symmetry. For 107 bulk crystals with that warning, the HSE06 gaps were within 0.1 eV of VASP's. Its effect on the slabs is untested.", "warnings": ["Nothing tests how far the two crystals would react in time, or whether this interface could be grown. Other faces, endings or oxygen contents can give very different values."], "caution": "Some of these results are doubtful; see the notes after them.", "substrate": {"formula": "LaOCl", "space_group": "P4/nmm", "lattice_lengths_A": [4.099, 4.099, 6.889], "face": "(001)", "cells_in_the_ending": 1, "outer_planes_before_relaxing": "Cl, La at 1.3 Å, O₂ at 2.5 Å", "on_the_relaxed_bare_face": "each element's outermost atom lies at a depth of 0.0 Å for Cl, 1.4 Å for La and 2.6 Å for O", "hse06_gap_eV": 5.6, "r2scan_rvv10_gap_without_spin_orbit_coupling_eV": 4.47, "spin_orbit_coupling_included": true, "bare_ionisation_energy_eV": 8.01, "bare_electron_affinity_eV": 2.41}, "film": {"formula": "Cs2PbCl6", "space_group": "Fm-3m", "lattice_lengths_A": [10.377, 10.377, 10.377], "face": "(110)", "cells_in_the_ending": 1, "outer_planes_before_relaxing": "Cl₂, Cs₂PbCl₂ at 1.8 Å (the cut goes through a plane of Cl₄, and leaves it partly filled, with Cl₂)", "on_the_relaxed_bare_face": "each element's outermost atom lies at a depth of 0.0 Å for Cl, 1.7 Å for Pb and 1.9 Å for Cs", "note": "The lattice lengths are the unstrained crystal's, and the bare levels the strained film's.", "hse06_gap_eV": 2.42, "r2scan_rvv10_gap_without_spin_orbit_coupling_eV": 1.59, "spin_orbit_coupling_included": true, "bare_ionisation_energy_eV": 8.29, "bare_electron_affinity_eV": 5.87}, "fit": "2 cells of Cs₂PbCl₆(110) on 9 of LaOCl(001), with [1-12] along [100], in 151.2 Å² and 252 atoms; the film is strained by +2.6% and −3.2% in the plane and +0.9% along its normal", "values": {"valence_offset_eV": -0.8, "conduction_offset_eV": -3.98, "work_of_separation_J_per_m2": 0.12, "shortest_distance_across_A": 3.12, "interface_dipole_eV": -0.52, "alignment": "staggered (type II), with the lower conduction edge in Cs₂PbCl₆ and the higher valence edge in LaOCl"}, "standard_errors": {}, "definitions": {"valence_offset_eV": "The film's valence edge less the substrate's.", "conduction_offset_eV": "The film's conduction edge less the substrate's.", "work_of_separation_J_per_m2": "The energy to part the interface into two relaxed slabs, with the film still strained.", "shortest_distance_across_A": "The shortest distance between an atom of the substrate and one of the film.", "interface_dipole_eV": "How far joining raises the film's levels against the substrate's, from where a common vacuum level puts them."}, "search": ["the learned potential PET-MAD, with D3's dispersion, relaxed 32 placings, and has a work of separation of 0.37 J/m² for this one", "LaOCl ends, before relaxing and in one cell of its face, in Cl, La at 1.3 Å, O₂ at 2.5 Å", "Cs₂PbCl₆ ends, before relaxing and in one cell of its face, in Cl₂, Cs₂PbCl₂ at 1.8 Å (the cut goes through a plane of Cl₄, and leaves it partly filled, with Cl₂)"], "other_endings": [], "bonding": "shortest distance across 3.12 Å (Cl–Cl, the film's atom first); contacts within 1.17 times their covalent radii and 0.7 Å of both atoms' shortest: Cl–La 2.6 per nm² at 3.17–3.29 Å, Cs–Cl 2.6 per nm² at 3.56–3.64 Å", "structure": {"cell_A": [[-12.297, 0.0, 0.0], [-4.099, -12.297, 0.0], [0.0, 0.0, 53.76]], "symbols": "Cl La O O La Cl Cl La O O La Cl Cl La O O La Cl Cl La O O La Cl Cl La O O La Cl Cl La O O La Cl Cl La O O La Cl Cl La O O La Cl Cl La O O La Cl Cl La O O La Cl Cl La O O La Cl Cl La O O La Cl Cl La O O La Cl Cl La O O La Cl Cl La O O La Cl Cl La O O La Cl Cl La O O La Cl Cl La O O La Cl Cl La O O La Cl Cl La O O La Cl Cl La O O La Cl Cl La O O La Cl Cl La O O La Cl Cl La O O La Cl Cl La O O La Cl Cl La O O La Cl Cl La O O La Cl Cl Cl Cs Cs Pb Cl Cl Cl Cl Cl Cl Cs Cs Pb Cl Cl Cl Cl Cl Cl Cs Cs Pb Cl Cl Cl Cl Cl Cl Cs Cs Pb Cl Cl Cl Cl Cl Cl Cs Cs Pb Cl Cl Cl Cl Cl Cl Cs Cs Pb Cl Cl Cl Cl Cl Cl Cs Cs Pb Cl Cl Cl Cl Cl Cl Cs Cs Pb Cl Cl Cl Cl Cl Cl Cs Cs Pb Cl Cl Cl Cl Cl Cl Cs Cs Pb Cl Cl Cl Cl", "substrate_atoms": 162, "positions_from_the_learned_potential_A": [[-10.25, -8.2, 7.3], [-12.29, -6.15, 8.71], [-12.29, -8.2, 9.93], [-10.24, -6.15, 9.93], [-10.24, -8.2, 11.14], [-12.3, -6.15, 12.49], [-10.25, -8.2, 14.29], [-12.3, -6.15, 15.62], [-12.3, -8.2, 16.84], [-10.25, -6.15, 16.84], [-10.25, -8.2, 18.05], [-12.3, -6.15, 19.38], [-10.25, -8.2, 21.18], [-12.29, -6.14, 22.64], [-12.3, -8.21, 23.74], [-10.25, -6.13, 23.84], [-10.28, -8.19, 25.1], [-12.56, -6.33, 26.27], [-10.25, -4.1, 7.3], [-12.29, -2.05, 8.71], [-12.29, -4.1, 9.93], [-10.24, -2.05, 9.93], [-10.24, -4.1, 11.14], [-12.3, -2.05, 12.49], [-10.25, -4.1, 14.29], [-12.3, -2.05, 15.62], [-12.3, -4.1, 16.84], [-10.25, -2.05, 16.84], [-10.25, -4.1, 18.05], [-12.3, -2.05, 19.38], [-10.25, -4.1, 21.18], [-12.3, -2.06, 22.64], [-12.29, -4.1, 23.83], [-10.22, -2.06, 23.73], [-10.23, -4.07, 25.07], [-12.03, -1.86, 26.28], [-6.15, -8.2, 7.3], [-8.2, -6.15, 8.71], [-8.19, -8.2, 9.93], [-6.14, -6.15, 9.93], [-6.15, -8.2, 11.14], [-8.2, -6.15, 12.49], [-6.15, -8.2, 14.29], [-8.2, -6.15, 15.62], [-8.2, -8.2, 16.84], [-6.15, -6.15, 16.84], [-6.15, -8.2, 18.05], [-8.2, -6.15, 19.38], [-6.15, -8.2, 21.18], [-8.21, -6.17, 22.64], [-8.19, -8.17, 23.83], [-6.14, -6.16, 23.77], [-6.12, -8.18, 25.14], [-8.01, -5.94, 26.32], [-6.15, -4.1, 7.3], [-8.2, -2.05, 8.71], [-8.19, -4.1, 9.93], [-6.14, -2.05, 9.93], [-6.15, -4.1, 11.14], [-8.2, -2.05, 12.49], [-6.15, -4.1, 14.29], [-8.2, -2.05, 15.62], [-8.2, -4.1, 16.84], [-6.15, -2.05, 16.84], [-6.15, -4.1, 18.05], [-8.2, -2.05, 19.38], [-6.15, -4.1, 21.18], [-8.18, -2.04, 22.59], [-8.2, -4.09, 23.74], [-6.15, -2.04, 23.77], [-6.15, -4.1, 24.98], [-8.22, -2.1, 26.37], [-10.25, -12.29, 7.3], [-12.29, -10.25, 8.71], [-12.29, -12.3, 9.93], [-10.24, -10.25, 9.93], [-10.24, -12.3, 11.14], [-12.3, -10.25, 12.49], [-6.15, 0.0, 14.29], [-12.3, -10.25, 15.62], [-8.2, 0.0, 16.84], [-10.25, -10.25, 16.84], [-6.15, 0.0, 18.05], [-12.3, -10.25, 19.38], [-6.15, 0.0, 21.18], [-12.27, -10.26, 22.59], [-8.17, -0.0, 23.8], [-10.28, -10.26, 23.83], [-6.17, -0.02, 25.14], [-12.54, -10.22, 26.38], [-14.35, -8.2, 7.3], [-4.1, -6.15, 8.71], [-4.09, -8.2, 9.93], [-14.34, -6.15, 9.93], [-14.34, -8.2, 11.14], [-4.1, -6.15, 12.49], [-14.35, -8.2, 14.29], [-4.1, -6.15, 15.62], [-4.1, -8.2, 16.84], [-2.05, -6.15, 16.84], [-14.35, -8.2, 18.05], [-4.1, -6.15, 19.38], [-14.35, -8.2, 21.18], [-4.11, -6.16, 22.58], [-4.11, -8.2, 23.79], [-2.07, -6.14, 23.73], [-14.36, -8.21, 24.97], [-4.08, -6.1, 26.37], [-2.05, -4.1, 7.3], [-4.1, -2.05, 8.71], [-4.09, -4.1, 9.93], [-2.05, -2.05, 9.93], [-2.05, -4.1, 11.14], [-4.1, -2.05, 12.49], [-2.05, -4.1, 14.29], [-4.1, -2.05, 15.62], [-4.1, -4.1, 16.84], [-2.05, -2.05, 16.84], [-2.05, -4.1, 18.05], [-4.1, -2.05, 19.38], [-2.05, -4.1, 21.18], [-4.09, -2.04, 22.64], [-4.09, -4.11, 23.74], [-2.04, -2.07, 23.84], [-2.07, -4.13, 25.07], [-4.28, -2.26, 26.32], [-6.15, -12.29, 7.3], [-8.2, -10.25, 8.71], [-8.19, -12.3, 9.93], [-6.14, -10.25, 9.93], [-6.15, -12.3, 11.14], [-8.2, -10.25, 12.49], [-2.05, 0.0, 14.29], [-8.2, -10.25, 15.62], [-4.1, 0.0, 16.84], [-6.15, -10.25, 16.84], [-2.05, 0.0, 18.05], [-8.2, -10.25, 19.38], [-2.05, 0.0, 21.18], [-8.2, -10.25, 22.73], [-4.1, -0.03, 23.83], [-6.11, -10.24, 23.83], [-2.02, -0.01, 25.1], [-8.2, -10.25, 26.09], [-14.35, -12.29, 7.3], [-4.1, -10.25, 8.71], [-16.39, -12.3, 9.93], [-14.34, -10.25, 9.93], [-14.34, -12.3, 11.14], [-4.1, -10.25, 12.49], [-10.25, 0.0, 14.29], [-4.1, -10.25, 15.62], [0.0, 0.0, 16.84], [-14.35, -10.25, 16.84], [-10.25, 0.0, 18.05], [-4.1, -10.25, 19.38], [-10.25, 0.0, 21.18], [-4.13, -10.25, 22.59], [-16.39, -12.29, 23.74], [-14.34, -10.25, 23.69], [-14.33, -12.28, 24.97], [-3.87, -10.27, 26.37], [-1.04, -2.56, 46.46], [-7.16, -11.79, 46.46], [-4.06, -2.42, 44.61], [-8.24, -5.78, 44.61], [-8.2, -10.25, 44.77], [-10.22, -2.65, 44.68], [-10.29, -11.69, 44.69], [-7.21, -11.71, 42.9], [-1.0, -2.63, 42.9], [-7.16, -2.63, 42.81], [-5.14, -5.57, 42.81], [-10.28, -2.53, 40.99], [-10.23, -11.82, 40.99], [-6.15, -4.1, 40.99], [-4.1, -2.63, 40.99], [-8.21, -5.57, 40.99], [-5.13, -5.58, 39.18], [-7.18, -2.62, 39.18], [-1.03, -2.62, 39.09], [-7.17, -11.72, 39.09], [-4.13, -2.53, 37.29], [-8.18, -5.67, 37.28], [-8.2, -10.25, 37.28], [-10.25, -2.63, 37.28], [-10.26, -11.72, 37.29], [-7.18, -11.72, 35.48], [-1.04, -2.62, 35.48], [-7.18, -2.62, 35.39], [-5.12, -5.57, 35.38], [-10.33, -2.47, 33.59], [-10.09, -11.74, 33.5], [-6.15, -4.1, 33.59], [-4.15, -2.55, 33.59], [-8.15, -5.64, 33.58], [-5.03, -5.51, 31.75], [-7.27, -2.69, 31.75], [-1.41, -2.94, 31.61], [-7.2, -11.67, 31.36], [-4.34, -2.24, 29.89], [-7.96, -5.96, 29.89], [-8.2, -10.24, 29.16], [-10.86, -2.02, 30.0], [-10.27, -12.08, 28.19], [-2.32, -0.06, 27.9], [-1.76, -3.56, 28.08], [-9.24, -8.71, 46.46], [-11.26, -5.64, 46.46], [-12.26, -8.57, 44.61], [-4.14, -11.93, 44.61], [-12.3, -4.1, 44.77], [-6.12, -8.8, 44.68], [-2.1, -5.54, 44.69], [-11.31, -5.56, 42.9], [-9.2, -8.78, 42.9], [-3.06, -8.78, 42.81], [-13.34, -11.71, 42.81], [-6.18, -8.68, 40.99], [-2.03, -5.67, 40.99], [-14.35, -10.25, 40.99], [-12.3, -8.78, 40.99], [-4.11, -11.72, 40.99], [-13.33, -11.72, 39.18], [-3.09, -8.77, 39.18], [-9.23, -8.77, 39.09], [-11.27, -5.57, 39.09], [-12.33, -8.68, 37.29], [-4.08, -11.82, 37.28], [-12.3, -4.1, 37.28], [-6.15, -8.78, 37.28], [-2.06, -5.57, 37.29], [-11.28, -5.58, 35.48], [-9.23, -8.77, 35.48], [-3.08, -8.77, 35.39], [-13.32, -11.72, 35.38], [-6.32, -8.76, 33.48], [-1.99, -5.74, 33.59], [-14.35, -10.25, 33.61], [-12.28, -8.8, 33.53], [-4.12, -11.69, 33.53], [-13.33, -11.79, 31.81], [-3.07, -8.72, 31.81], [-9.21, -8.83, 31.36], [-10.9, -5.26, 31.62], [-12.29, -9.21, 29.87], [-4.11, -11.31, 29.87], [-12.3, -4.1, 29.89], [-6.12, -8.4, 28.2], [-13.73, -6.19, 29.98], [-10.52, -4.64, 28.08], [-9.98, -8.13, 27.91]], "relaxed_positions_A": [[-10.25, -8.2, 7.3], [-12.29, -6.15, 8.71], [-12.29, -8.2, 9.93], [-10.24, -6.15, 9.93], [-10.24, -8.2, 11.14], [-12.3, -6.15, 12.49], [-10.25, -8.2, 14.29], [-12.3, -6.15, 15.62], [-12.3, -8.2, 16.84], [-10.25, -6.15, 16.84], [-10.25, -8.2, 18.05], [-12.3, -6.15, 19.38], [-10.25, -8.2, 21.18], [-12.29, -6.14, 22.56], [-12.29, -8.21, 23.71], [-10.26, -6.14, 23.82], [-10.27, -8.21, 24.98], [-12.58, -6.5, 26.37], [-10.25, -4.1, 7.3], [-12.29, -2.05, 8.71], [-12.29, -4.1, 9.93], [-10.24, -2.05, 9.93], [-10.24, -4.1, 11.14], [-12.3, -2.05, 12.49], [-10.25, -4.1, 14.29], [-12.3, -2.05, 15.62], [-12.3, -4.1, 16.84], [-10.25, -2.05, 16.84], [-10.25, -4.1, 18.05], [-12.3, -2.05, 19.38], [-10.25, -4.1, 21.18], [-12.31, -2.06, 22.56], [-12.3, -4.1, 23.84], [-10.24, -2.05, 23.71], [-10.22, -4.05, 24.99], [-12.01, -1.7, 26.37], [-6.15, -8.2, 7.3], [-8.2, -6.15, 8.71], [-8.19, -8.2, 9.93], [-6.14, -6.15, 9.93], [-6.15, -8.2, 11.14], [-8.2, -6.15, 12.49], [-6.15, -8.2, 14.29], [-8.2, -6.15, 15.62], [-8.2, -8.2, 16.84], [-6.15, -6.15, 16.84], [-6.15, -8.2, 18.05], [-8.2, -6.15, 19.38], [-6.15, -8.2, 21.18], [-8.22, -6.15, 22.53], [-8.21, -8.18, 23.74], [-6.15, -6.15, 23.68], [-6.14, -8.17, 24.92], [-7.98, -6.04, 26.35], [-6.15, -4.1, 7.3], [-8.2, -2.05, 8.71], [-8.19, -4.1, 9.93], [-6.14, -2.05, 9.93], [-6.15, -4.1, 11.14], [-8.2, -2.05, 12.49], [-6.15, -4.1, 14.29], [-8.2, -2.05, 15.62], [-8.2, -4.1, 16.84], [-6.15, -2.05, 16.84], [-6.15, -4.1, 18.05], [-8.2, -2.05, 19.38], [-6.15, -4.1, 21.18], [-8.2, -2.05, 22.48], [-8.21, -4.09, 23.72], [-6.15, -2.05, 23.68], [-6.15, -4.1, 24.9], [-8.13, -2.04, 26.36], [-10.25, -12.29, 7.3], [-12.29, -10.25, 8.71], [-12.29, -12.3, 9.93], [-10.24, -10.25, 9.93], [-10.24, -12.3, 11.14], [-12.3, -10.25, 12.49], [-6.15, 0.0, 14.29], [-12.3, -10.25, 15.62], [-8.2, 0.0, 16.84], [-10.25, -10.25, 16.84], [-6.15, 0.0, 18.05], [-12.3, -10.25, 19.38], [-6.15, 0.0, 21.18], [-12.28, -10.24, 22.48], [-8.18, -0.0, 23.7], [-10.26, -10.25, 23.74], [-6.16, -0.03, 24.92], [-12.38, -10.31, 26.4], [-14.35, -8.2, 7.3], [-4.1, -6.15, 8.71], [-4.09, -8.2, 9.93], [-14.34, -6.15, 9.93], [-14.34, -8.2, 11.14], [-4.1, -6.15, 12.49], [-14.35, -8.2, 14.29], [-4.1, -6.15, 15.62], [-4.1, -8.2, 16.84], [-2.05, -6.15, 16.84], [-14.35, -8.2, 18.05], [-4.1, -6.15, 19.38], [-14.35, -8.2, 21.18], [-4.1, -6.15, 22.48], [-4.12, -8.2, 23.7], [-2.06, -6.15, 23.71], [-14.38, -8.22, 24.89], [-4.16, -6.16, 26.36], [-2.05, -4.1, 7.3], [-4.1, -2.05, 8.71], [-4.09, -4.1, 9.93], [-2.05, -2.05, 9.93], [-2.05, -4.1, 11.14], [-4.1, -2.05, 12.49], [-2.05, -4.1, 14.29], [-4.1, -2.05, 15.62], [-4.1, -4.1, 16.84], [-2.05, -2.05, 16.84], [-2.05, -4.1, 18.05], [-4.1, -2.05, 19.38], [-2.05, -4.1, 21.18], [-4.08, -2.05, 22.53], [-4.08, -4.11, 23.72], [-2.04, -2.06, 23.82], [-2.08, -4.15, 24.99], [-4.32, -2.16, 26.35], [-6.15, -12.29, 7.3], [-8.2, -10.25, 8.71], [-8.19, -12.3, 9.93], [-6.14, -10.25, 9.93], [-6.15, -12.3, 11.14], [-8.2, -10.25, 12.49], [-2.05, 0.0, 14.29], [-8.2, -10.25, 15.62], [-4.1, 0.0, 16.84], [-6.15, -10.25, 16.84], [-2.05, 0.0, 18.05], [-8.2, -10.25, 19.38], [-2.05, 0.0, 21.18], [-8.2, -10.25, 22.55], [-4.09, -0.02, 23.74], [-6.13, -10.25, 23.74], [-2.03, 0.01, 24.98], [-8.2, -10.25, 26.12], [-14.35, -12.29, 7.3], [-4.1, -10.25, 8.71], [-16.39, -12.3, 9.93], [-14.34, -10.25, 9.93], [-14.34, -12.3, 11.14], [-4.1, -10.25, 12.49], [-10.25, 0.0, 14.29], [-4.1, -10.25, 15.62], [0.0, 0.0, 16.84], [-14.35, -10.25, 16.84], [-10.25, 0.0, 18.05], [-4.1, -10.25, 19.38], [-10.25, 0.0, 21.18], [-4.11, -10.25, 22.48], [-16.41, -12.28, 23.71], [-14.35, -10.25, 23.67], [-14.32, -12.27, 24.89], [-4.01, -10.19, 26.4], [-1.04, -2.56, 46.37], [-7.16, -11.79, 46.36], [-4.06, -2.42, 44.51], [-8.24, -5.78, 44.51], [-8.2, -10.25, 44.67], [-10.21, -2.65, 44.59], [-10.29, -11.69, 44.6], [-7.21, -11.71, 42.8], [-1.0, -2.64, 42.8], [-7.16, -2.64, 42.72], [-5.14, -5.57, 42.72], [-10.27, -2.54, 40.9], [-10.23, -11.82, 40.89], [-6.15, -4.1, 40.89], [-4.1, -2.63, 40.89], [-8.2, -5.57, 40.9], [-5.12, -5.58, 39.09], [-7.18, -2.62, 39.09], [-1.03, -2.63, 39.0], [-7.17, -11.73, 38.99], [-4.12, -2.54, 37.19], [-8.18, -5.67, 37.19], [-8.2, -10.25, 37.19], [-10.24, -2.63, 37.19], [-10.25, -11.72, 37.19], [-7.17, -11.73, 35.38], [-1.03, -2.62, 35.39], [-7.17, -2.63, 35.29], [-5.12, -5.58, 35.29], [-10.35, -2.51, 33.49], [-10.17, -11.79, 33.44], [-6.15, -4.1, 33.51], [-4.13, -2.58, 33.52], [-8.17, -5.63, 33.52], [-5.04, -5.54, 31.71], [-7.26, -2.66, 31.71], [-1.27, -2.77, 31.57], [-7.21, -11.59, 31.42], [-4.3, -2.44, 29.9], [-8.0, -5.76, 29.9], [-8.2, -10.25, 29.42], [-10.6, -2.2, 30.01], [-10.2, -11.75, 29.2], [-2.71, 0.17, 28.2], [-1.73, -3.38, 28.05], [-9.24, -8.71, 46.37], [-11.26, -5.64, 46.36], [-12.26, -8.57, 44.51], [-4.14, -11.93, 44.51], [-12.3, -4.1, 44.67], [-6.11, -8.8, 44.59], [-2.09, -5.54, 44.6], [-11.31, -5.57, 42.8], [-9.2, -8.79, 42.8], [-3.06, -8.79, 42.72], [-13.34, -11.72, 42.72], [-6.17, -8.68, 40.9], [-2.03, -5.67, 40.89], [-14.35, -10.25, 40.89], [-12.29, -8.78, 40.89], [-4.11, -11.72, 40.9], [-13.32, -11.73, 39.09], [-3.08, -8.77, 39.09], [-9.22, -8.78, 39.0], [-11.27, -5.58, 38.99], [-12.32, -8.68, 37.19], [-4.08, -11.82, 37.19], [-12.3, -4.1, 37.19], [-6.15, -8.78, 37.19], [-2.06, -5.57, 37.19], [-11.27, -5.58, 35.38], [-9.23, -8.77, 35.39], [-3.08, -8.78, 35.29], [-13.32, -11.73, 35.29], [-6.23, -8.71, 33.44], [-1.95, -5.69, 33.48], [-14.35, -10.25, 33.5], [-12.29, -8.77, 33.46], [-4.1, -11.73, 33.46], [-13.28, -11.72, 31.7], [-3.12, -8.78, 31.7], [-9.19, -8.91, 31.42], [-11.03, -5.43, 31.57], [-12.42, -8.91, 29.75], [-3.98, -11.59, 29.76], [-12.3, -4.1, 29.79], [-6.21, -8.76, 29.2], [-14.0, -6.0, 30.01], [-10.56, -4.82, 28.05], [-9.59, -8.37, 28.2]], "largest_force_eV_per_A": 0.159}, "notes_on_the_results": {"warnings": ["Cs₂PbCl₆'s bare levels, and so the dipole, are those of its partly filled plane, and may be far from a real surface's. So may the line-up, where the crystals hardly bond."]}, "run_times": ["structure search with the learned potential PET-MAD and D3 (252 atoms): 464 s on 16 vCPUs (Intel Xeon).", "r²SCAN+rVV10 potentials and edges of a bulk crystal in our DFT code, 2 runs (6 to 9 atoms): 6 s each on 16 vCPUs (AMD EPYC).", "HSE06 band edges of a bulk crystal in our DFT code, 2 runs (6 to 9 atoms): 8 to 17 s each on 16 vCPUs (AMD EPYC, Intel Xeon).", "r²SCAN+rVV10 relaxation of a slab in our DFT code, 3 runs (90 to 252 atoms): 148 to 3,057 s each on 16 vCPUs (AMD EPYC).", "r²SCAN+rVV10 single point of a slab in our DFT code, 3 runs (90 to 252 atoms): 50 to 371 s each on 16 vCPUs (AMD EPYC)."]}